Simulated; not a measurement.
{"capacitor": "A film of polar (Pca2₁) Hf₀.₅Zr₀.₅O₂ (001), 8 cation planes thick, at the polar bulk's lattice, between IrAl(110) electrodes, polarised upwards, with one O moved from the film's outermost layer into the electrode at the bottom face", "model": "It's a periodic stack at 0 K, which starts as one domain with abrupt, coherent interfaces, though the search may move their outermost anions. One slab of the electrode joins the film's top to the next image's bottom, which shorts the capacitor. The cell's area is 79.2 Å², each plane has 6 of the film's cations, and the electrodes are strained onto it. The alloy is one ordered arrangement, with the same composition in every layer, so its gap can differ from a random alloy's. Unless a change is named, the film starts stoichiometric, with each face ending in half of a plane of O, one for each outermost cation. Polarisation is counted from the cubic fluorite's, with every O kept between its two planes of cations.", "method": "Plane-wave PAW DFT in VASP 6.6.1 at 520 eV, with 2 irreducible k-points, Gaussian smearing of 0.15 eV and no spin. For each face the learned potential PET-MAD proposed structures, from a basin-hopping search of the registry and the outermost atoms' places, at one orientation of the electrode. Where it found several low ones, they were ranked by three DFT steps each, in a film of 6 cation planes whose middle was held as in the bulk. The whole stack's atoms and its third cell vector were then relaxed in r²SCAN+rVV10, with PET-MAD proposing the steps. Every other method is a single point on that structure. In that relaxed stack PET-MAD tried 18 anions to take and 24 places for the atom. After three DFT steps its best starts had 0.00 eV and 0.11 eV over the one that was relaxed in r²SCAN+rVV10, as a neutral cell. The defect repeats every 79 Å² (1.3×10¹⁴ cm⁻²), with its nearest image 5.2 Å away. A defect can trade electrons with the electrodes, and a charged one is then a sheet of charge, which can cost more than a dilute one would. No atom enters or leaves the cell. Where atoms took each other's sites, the defect is given where it ended. The emptied site is carried with the cation planes beside it. The bands' shifts are those of the electrostatic potential at the cations. A barrier is the distance from the Fermi level to the film's band edge, extrapolated to its outermost cations along the straight line of the electrostatic potential at its middle's atoms, whose slope is the field. In a polar (001) fluorite that line is fitted with a tail from each face, which falls to 31% a plane, so its field is the one that the middle would have without the faces' distortions. r²SCAN+rVV10's edges are those of a crystal that repeats the film's middle, on a Γ-centred mesh and without spin–orbit coupling. A layer's offset is null where it lacks a fifth or more of the bulk's anions. The outermost layer has the O on both sides of the outermost cations.", "known_errors": "Against measurements of which electrode takes more oxygen from Hf₀.₅Zr₀.₅O₂, three of four pairs are in the right order, which just misses our mark. TiN rightly comes before RuO₂, Mo and Pt, but W wrongly comes after Pt, by 0.3 eV (9%). Faces of nearly the same energy can have very different barriers, and the search can miss a lower one. Between HfO₂, Hf₀.₅Zr₀.₅O₂ and ZrO₂ on one electrode, beyond the usual shift between those films, 30% of the barriers differed by over 0.25 eV (14% of their mean), and the worst by 2.5 eV, which can reverse the change on switching. So such a difference may come from the face that was found, and not from the film or electrode.", "numerical_checks": "The relaxation took 4 DFT points, and left a largest force of 0.013 eV/Å. A single point with spin ended with no moment over 0.05 µB.", "the_film's_bulk": {"lattice": "stress-free", "atoms_in_its_cell": 12, "that_cell's_r²SCAN+rVV10_edges_A": [5.245, 5.035, 5.057], "angles_deg": [90.0, 90.0, 90.0], "gaps_eV": {"r²SCAN+rVV10": 4.59, "PBEsol": 4.03, "LDA": 3.97, "RPBE": 4.14, "TASK": 5.33, "HSE06": 5.75}, "the_polar_phase's_r²SCAN+rVV10_polarisation_across_the_film_uC_per_cm2": 54.7, "its_PBEsol_optical_permittivity": 5.22}, "the_electrodes": {"crystal": "CsCl-type IrAl", "face": "IrAl(110)", "r²SCAN+rVV10_bulk_a_b_c_A": [2.99, 2.99, 2.99], "principal_strains_to_fit_the_film_percent": [3.1, 1.3], "atomic_planes": 5, "atoms_in_its_first_plane": {"Al": 6, "Ir": 6}}, "energy_to_make_it_eV": {"r²SCAN+rVV10": 3.03, "PBEsol": 2.77, "LDA": 2.6, "RPBE": 3.11, "the_methods_agree_in_sign": "yes", "PBEsol_on_a_finer_k-mesh": 2.66}, "without_the_defect": {"outcome": "It stays polar, with 104% of the bulk's polarisation across its middle.", "r²SCAN+rVV10_barriers_at_the_bottom_and_top_eV": {"for_electrons": [2.14, 2.4], "for_holes": [2.49, 2.22]}, "r²SCAN+rVV10_upward_field_MV_per_cm": 1.5}, "r²SCAN+rVV10_surroundings": {"the_emptied_site": {"height_above_the_bottom_cation_plane_A": -1.42, "its_nearest_atoms_before_A": "Al 1.76; Hf 2.08; Ir 2.19; O 2.58; O 2.65; O 2.72; Al 2.84; O 2.92", "and_after_A": "Al 1.72; Ir 2.04; Hf 2.05; O 2.45; O 2.51; Al 2.68; O 2.75; Ir 2.94"}, "the_moved_or_added_atom": {"height_above_the_bottom_cation_plane_A": -3.41, "its_nearest_atoms_A": "Al 1.76; Al 1.99; Ir 2.02; Ir 2.12; Al 2.65; Al 2.89; O 2.98", "Bader_charge_e": -1.42, "depth_past_the_electrode's_first_plane_of_metal_A": 0.75}, "electrons_that_the_electrode's_own_atoms_gain_at_the_bottom_and_top_by_Bader": [-0.43, 0.04], "cation_planes_from_the_bottom": {"height_A": [0.0, 2.52, 5.05, 7.57, 10.1, 12.61, 15.12, 17.57], "cations'_offset_above_their_layer's_anions_A": [null, 0.3, 0.31, 0.31, 0.32, 0.32, 0.33, null], "that_offset_in_the_bulk_A": [0.29, 0.29, 0.29, 0.29, 0.29, 0.29, 0.29, 0.29], "states_at_the_Fermi_level_per_eV_and_cation": [0.058, 0.0024, 0.00017, 1e-05, 1.8e-05, 0.00025, 0.0032, 0.057], "cations'_mean_Bader_charge_e": [2.5, 2.67, 2.67, 2.67, 2.67, 2.67, 2.67, 2.43], "that_offset_without_the_defect_A": [null, 0.28, 0.3, 0.3, 0.3, 0.31, 0.32, null], "the_defect's_shift_of_the_bands_against_the_Fermi_level_eV": [-0.26, -0.27, -0.24, -0.19, -0.15, -0.12, -0.09, -0.05]}}, "r²SCAN+rVV10_structure": {"formula": "O96Hf24Zr24Al30Ir30", "cell_A": [[5.245, 0.0, 0.0], [0.005, 15.105, 0.0], [0.042, 7.167, 31.246]], "only_these_atoms_are_printed": "those within 4.5 Å of the defect", "the_emptied_site_x_y_z_A": [4.82, 1.39, -1.42], "atoms_x_y_z_A": "Al 0.23 11.48 -6.97; Al 3.71 8.94 -6.94; Ir 1.08 8.93 -6.92; Ir 4.55 6.45 -6.91; Ir 4.49 10.34 -5.00; Al 3.68 12.74 -4.93; Al 0.25 0.16 -4.89; Ir 2.86 0.12 -4.88; Ir 4.55 2.66 -4.87; Ir 1.06 12.75 -4.86; Ir 2.79 7.71 -4.85; Al 1.94 10.23 -4.83; Al 1.92 2.63 -4.82; Ir 1.04 5.13 -4.79; Al 0.20 7.65 -4.71; O 5.24 9.15 -3.41; Ir 4.61 14.03 -2.99; Ir 2.85 11.58 -2.89; Ir 1.06 1.29 -2.81; Al 3.74 1.40 -2.76; Al 1.85 6.45 -2.73; Ir 2.82 3.67 -2.73; Ir 4.45 6.04 -2.69; Al 0.16 3.69 -2.66; Al 3.88 8.34 -2.61; Al 2.07 14.13 -2.55; Al 0.49 11.80 -2.39; Ir 1.58 9.17 -2.15; O 0.78 13.41 -1.39; O 4.35 11.36 -1.39; O 1.26 4.02 -1.21; O 3.36 14.18 -1.21; O 3.41 9.04 -1.06; Hf 5.12 14.96 -0.10; Zr 2.36 2.52 -0.05; Hf 5.08 5.02 -0.02; Hf 5.06 9.96 0.07; O 3.46 0.93 0.64; O 0.77 1.48 0.72; O 4.03 3.52 1.03; O 1.48 13.98 1.08; O 4.14 13.58 1.14; O 1.38 3.91 1.24; Hf 0.16 2.55 2.46"}, "run_times": ["r²SCAN+rVV10 relaxation of the film's bulk crystal in VASP (12 atoms): 974 s on 32 vCPUs (AMD EPYC).", "r²SCAN+rVV10, PBEsol, LDA, RPBE, TASK band edges of the film's bulk crystal in VASP (12 atoms): 110 s on 32 vCPUs (AMD EPYC).", "HSE06 band edges of the film's bulk crystal in VASP (12 atoms): 2,856 s on 32 vCPUs (AMD EPYC).", "r²SCAN+rVV10 Berry phases and PBEsol optical permittivity of the film's bulk crystal in VASP (12 atoms): 1,084 s on 32 vCPUs (AMD EPYC).", "r²SCAN+rVV10 relaxation of an electrode's bulk crystal in VASP (2 atoms): 121 s on 16 vCPUs (AMD EPYC).", "search for an interface's structure with the learned potential PET-MAD, 2 runs (132 atoms): 449 to 918 s each on 32 vCPUs (AMD EPYC, Intel Xeon).", "first relaxation of a capacitor with the learned potential PET-MAD, 8 runs (168 to 204 atoms): 16 to 25 s each on 8 vCPUs (AMD EPYC, Intel Xeon).", "r²SCAN+rVV10 relaxation of a capacitor in VASP, with steps from PET-MAD, 11 runs (168 to 204 atoms): 1,767 to 6,249 s each on 32 vCPUs (AMD EPYC).", "search for a defect's site with the learned potential PET-MAD, 2 runs (204 atoms): 385 to 437 s each on 32 vCPUs (AMD EPYC).", "r²SCAN+rVV10 single point of a capacitor in VASP, with Bader charges by critic2, 2 runs (204 atoms): 1,375 to 2,000 s each on 32 vCPUs (AMD EPYC, Intel Xeon).", "PBEsol, LDA, RPBE single points of a capacitor in VASP, 2 runs (204 atoms): 1,622 to 3,904 s each on 32 vCPUs (AMD EPYC).", "PBEsol single point of a capacitor in VASP, 2 runs (204 atoms): 1,572 to 1,675 s each on 32 vCPUs (AMD EPYC, Intel Xeon).", "r²SCAN+rVV10 single point of a capacitor with spin in VASP, 2 runs (204 atoms): 2,742 to 3,458 s each on 32 vCPUs (AMD EPYC).", "TASK single point of a capacitor in VASP (204 atoms): 1,522 s on 32 vCPUs (AMD EPYC).", "r²SCAN+rVV10 band edges and Berry phase of a crystal that repeats the film's middle in VASP (12 atoms): 137 s on 32 vCPUs (AMD EPYC)."]}